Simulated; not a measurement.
{"material": "I-4 Cu₂ZnSnSe₄(100) on F-43m ZnSe(100)", "family": "junctions of semiconductors and insulators", "design": {"substrate": "ZnSe", "film": "Cu2ZnSnSe4", "fit": 1}, "method": "One abrupt interface between two stoichiometric slabs in vacuum, at 0 K, with the film strained to the substrate. Indices are on the axes of each space group's standard setting. Each crystal was relaxed beforehand in r²SCAN+rVV10 in VASP. The learned potential PET-MAD ranked its faces and endings, and with D3 chose the arrangement, and but for magnetic metals and some other magnets set the film's thinning and inner displacements and each slab's far face, which DFT holds as they are. r²SCAN+rVV10 in our DFT code (PAW, 480 eV, dipole correction) relaxed up to 6 Å on each side of the interface, and the same atoms of each slab alone, for up to three pairs of endings. The values are those of the pair with the highest work of separation less the cost of its two cuts, which is the potential's less what the bare slabs gain in DFT. Band edges are those of the unstrained bulk crystals in HSE06, plus any spin–orbit shift from r²SCAN in VASP, lined up by the atoms' potentials in each slab's middle, and followed to the interface along any field there.", "check_against_measurements": {"summary": "The valence offsets were compared with published measurements on 103 pairs, whatever face was measured, and the conduction offsets on 40, many of them derived from measured gaps. They were 0.91 and 0.93 eV off (root mean square). Half of the valence offsets were within 0.38 eV, but 19 missed by over 1 eV, and the worst by 3.9 eV. Sorted afterwards, those with a face that is said to be made neutral by a partly filled plane, or with a warning of a field, did no better than predicting no change, and those with a gap of over 6 eV were about 1.2 eV off. The work and the dipole are unchecked. About a fifth of the library was added after this comparison: most of its magnets, ordered alloys and semimetals, every crystal of over 24 atoms, and those with Pr, Nd or a noble gas.", "properties": {"valence offset": {"bar": "missed, with a mean error in a change of 0.92 eV, against a bar of 0.35 and 1.76 for predicting no change", "least_change_taken_as_resolved": "0.95 eV"}, "conduction offset": {"bar": "missed, with a mean error in a change of 0.70 eV, against a bar of 0.35 and 1.42 for predicting no change", "least_change_taken_as_resolved": "0.95 eV"}}}, "warnings": ["Nothing tests how far the two crystals would react in time, or whether this interface could be grown. Other faces, endings or oxygen contents can give very different values."], "caution": "Some of these results are doubtful; see the notes after them.", "substrate": {"formula": "ZnSe", "space_group": "F-43m", "lattice_lengths_A": [5.645, 5.645, 5.645], "face": "(100)", "cells_in_the_ending": 2, "outer_planes_before_relaxing": "Se, Zn₂ at 1.4 Å, Se₂ at 2.8 Å", "on_the_relaxed_bare_face": "each element's outermost atom lies at a depth of 0.0 Å for Se and 1.7 Å for Zn", "hse06_gap_eV": 2.34, "r2scan_rvv10_gap_without_spin_orbit_coupling_eV": 1.87, "spin_orbit_coupling_included": true, "bare_ionisation_energy_eV": 7.24, "bare_electron_affinity_eV": 4.89}, "film": {"formula": "Cu2ZnSnSe4", "space_group": "I-4", "lattice_lengths_A": [5.678, 5.678, 11.33], "face": "(100)", "cells_in_the_ending": 1, "outer_planes_before_relaxing": "Se₂, Cu₂ZnSn at 1.5 Å, Se₄ at 2.9 Å (the cut goes through a plane of Se₄, and leaves it partly filled, with Se₂)", "on_the_relaxed_bare_face": "each element's outermost atom lies at a depth of 0.0 Å for Se, 1.4 Å for Sn, 1.5 Å for Zn and 1.6 Å for Cu", "note": "The lattice lengths are the unstrained crystal's, and the bare levels the strained film's.", "hse06_gap_eV": 0.76, "r2scan_rvv10_gap_without_spin_orbit_coupling_eV": 0.08, "spin_orbit_coupling_included": true, "bare_ionisation_energy_eV": 5.28, "bare_electron_affinity_eV": 4.52}, "fit": "1 cell of Cu₂ZnSnSe₄(100) on 4 of ZnSe(100), with [010] along [001], in 63.7 Å² and 120 atoms; the film is strained by −0.4% and −0.6% in the plane and +0.7% along its normal", "values": {"valence_offset_eV": 0.7, "conduction_offset_eV": -0.88, "work_of_separation_J_per_m2": 1.74, "shortest_distance_across_A": 2.36, "interface_dipole_eV": -1.26, "alignment": "straddling (type I), with the lower conduction edge in Cu₂ZnSnSe₄ and the higher valence edge in Cu₂ZnSnSe₄"}, "standard_errors": {}, "definitions": {"valence_offset_eV": "The film's valence edge less the substrate's.", "conduction_offset_eV": "The film's conduction edge less the substrate's.", "work_of_separation_J_per_m2": "The energy to part the interface into two relaxed slabs, with the film still strained.", "shortest_distance_across_A": "The shortest distance between an atom of the substrate and one of the film.", "interface_dipole_eV": "How far joining raises the film's levels against the substrate's, from where a common vacuum level puts them."}, "search": ["the learned potential PET-MAD, with D3's dispersion, relaxed 64 placings of 4 pairs of endings, and has a work of separation of 1.75 J/m² for this one", "ZnSe(100) is made neutral by a partly filled outer plane, and ends, before relaxing and in 2 cells of its face, in Se, Zn₂ at 1.4 Å, Se₂ at 2.8 Å", "Cu₂ZnSnSe₄ ends, before relaxing and in one cell of its face, in Se₂, Cu₂ZnSn at 1.5 Å, Se₄ at 2.9 Å (the cut goes through a plane of Se₄, and leaves it partly filled, with Se₂)"], "other_endings": ["in the same DFT with Cu₂ZnSnSe₄ ending in another arrangement of the same planes, which ranks 0.57 J/m² behind: valence offset +0.91 eV, conduction offset −0.67 eV, dipole −0.34 eV and work of separation 1.15 J/m², with a bare ionisation energy of 5.99 eV for Cu₂ZnSnSe₄ and Cu–Se nearest across (its joined cell's furthest atom, of Se, moved 3.44 Å; less sure, for a rearranged joined cell)", "in the same DFT with ZnSe ending in Zn, Se₂ at 1.4 Å, Zn₂ at 2.8 Å, which ranks 1.13 J/m² behind: valence offset −0.28 eV, conduction offset −1.86 eV, dipole −0.86 eV and work of separation 0.32 J/m², with a bare ionisation energy of 5.85 eV for ZnSe and Se–Zn nearest across (its joined cell's furthest atom, of Cu, moved 0.94 Å; less sure, for next to no gap in the joined cell and a rearranged bare slab)"], "bonding": "shortest distance across 2.36 Å (Cu–Se, the film's atom first); contacts within 1.17 times their covalent radii and 0.7 Å of both atoms' shortest: Cu–Se 3.1 per nm² at 2.36–2.37 Å, Se–Zn 6.3 per nm² at 2.40–2.52 Å, Zn–Se 1.6 per nm² at 2.51 Å, Sn–Se 1.6 per nm² at 2.60 Å", "structure": {"cell_A": [[3.991, 3.991, 0.0], [-7.983, 7.983, 0.0], [0.0, 0.0, 56.0]], "symbols": "Se Zn Zn Se Se Zn Zn Se Se Zn Zn Se Se Zn Zn Se Se Zn Zn Se Se Zn Zn Se Se Zn Zn Se Se Zn Zn Se Se Zn Zn Se Se Zn Zn Se Se Zn Zn Se Se Zn Zn Se Se Zn Zn Se Se Zn Zn Se Se Se Cu Cu Zn Sn Se Se Se Se Cu Cu Zn Sn Se Se Se Se Cu Cu Zn Sn Se Se Se Se Cu Cu Zn Sn Se Se Se Se Cu Cu Zn Sn Se Se Se Se Cu Cu Zn Sn Se Se Se Se Cu Cu Zn Sn Se Se Se Se Cu Cu Zn Sn Se Se", "substrate_atoms": 56, "positions_from_the_learned_potential_A": [[-0.01, 1.99, 6.54], [-3.99, 4.48, 8.27], [-0.0, 3.5, 8.26], [1.99, 3.99, 9.59], [-2.0, 3.99, 9.58], [-5.97, 9.98, 11.01], [1.98, 5.99, 11.01], [-0.0, 2.0, 12.42], [-0.0, 5.99, 12.42], [-3.99, 3.99, 13.83], [0.0, 3.99, 13.83], [2.0, 3.99, 15.24], [-2.0, 3.99, 15.24], [-2.0, 5.99, 16.65], [-2.0, 2.0, 16.65], [0.0, 2.0, 18.06], [0.0, 5.99, 18.06], [-3.99, 3.99, 19.48], [0.0, 3.99, 19.48], [2.0, 3.99, 20.89], [-2.0, 3.99, 20.89], [-1.98, 5.99, 22.29], [-1.99, 1.99, 22.3], [0.01, 2.0, 23.7], [0.0, 5.97, 23.7], [3.89, 4.0, 25.08], [-0.04, 3.99, 25.16], [-1.98, 4.0, 26.57], [-4.0, 5.98, 6.54], [-0.0, 0.49, 8.27], [-3.99, 7.49, 8.26], [-2.0, 7.98, 9.59], [-5.99, 7.98, 9.58], [-1.97, 5.99, 11.01], [-2.02, 9.98, 11.01], [-3.99, 5.99, 12.42], [-3.99, 9.98, 12.42], [0.0, 0.0, 13.83], [-3.99, 7.98, 13.83], [-2.0, 7.98, 15.24], [-5.99, 7.98, 15.24], [2.0, 2.0, 16.65], [-5.99, 5.99, 16.65], [-3.99, 5.99, 18.06], [-3.99, 9.98, 18.06], [0.0, 0.0, 19.48], [-3.99, 7.98, 19.48], [-1.99, 7.98, 20.89], [-5.99, 7.98, 20.88], [1.99, 1.99, 22.28], [-5.98, 5.99, 22.27], [-3.99, 5.98, 23.69], [-3.98, 9.98, 23.69], [-3.85, 3.98, 25.11], [-3.95, 7.98, 25.05], [-5.99, 8.07, 26.48], [-1.91, 4.76, 49.32], [-1.81, 7.19, 49.46], [3.78, 4.04, 47.1], [-3.16, 7.87, 47.73], [0.07, 7.91, 47.94], [0.61, 4.28, 48.21], [-4.06, 9.81, 46.65], [-3.95, 5.97, 46.57], [-0.04, 2.22, 46.53], [0.08, 6.07, 46.35], [-2.0, 5.99, 45.14], [-1.94, 2.01, 45.05], [1.92, 2.0, 45.11], [-5.98, 5.99, 45.05], [-2.06, 4.01, 43.75], [2.12, 4.03, 43.7], [-2.01, 7.88, 43.6], [-5.97, 8.08, 43.56], [-7.96, 7.99, 42.23], [-3.97, 7.99, 42.22], [-3.98, 4.01, 42.23], [0.01, 4.0, 42.22], [-4.05, 10.0, 40.89], [-3.87, 6.02, 40.85], [-0.02, 1.89, 40.74], [0.02, 6.09, 40.7], [-1.97, 5.99, 39.37], [-1.98, 2.01, 39.36], [2.01, 2.01, 39.37], [-5.97, 6.0, 39.36], [-2.06, 4.01, 38.03], [2.12, 4.03, 37.99], [-2.01, 7.88, 37.89], [-5.97, 8.08, 37.84], [-7.96, 7.99, 36.51], [-3.97, 7.99, 36.5], [-3.98, 4.01, 36.51], [0.01, 4.0, 36.5], [-4.05, 10.0, 35.17], [-3.87, 6.02, 35.13], [-0.02, 1.89, 35.03], [0.02, 6.09, 34.98], [-1.97, 5.99, 33.65], [-1.98, 2.01, 33.64], [2.01, 2.01, 33.65], [-5.97, 6.0, 33.64], [-2.06, 4.01, 32.32], [2.12, 4.03, 32.27], [-2.0, 7.88, 32.17], [-5.98, 8.08, 32.13], [-7.96, 8.0, 30.8], [-3.98, 7.99, 30.8], [-3.97, 3.99, 30.79], [0.01, 4.0, 30.79], [-4.07, 9.99, 29.47], [-3.86, 6.03, 29.42], [-0.02, 1.89, 29.31], [0.03, 6.08, 29.27], [-1.97, 5.91, 27.95], [-1.98, 2.04, 27.9], [1.99, 2.12, 27.95], [-1.99, 9.94, 27.99], [1.99, 4.05, 26.54], [-1.96, 7.85, 26.5]], "relaxed_positions_A": [[-0.01, 1.99, 6.54], [-3.99, 4.48, 8.27], [-0.0, 3.5, 8.26], [1.99, 3.99, 9.59], [-2.0, 3.99, 9.58], [-5.97, 9.98, 11.01], [1.98, 5.99, 11.01], [0.0, 2.0, 12.42], [0.0, 5.99, 12.42], [-3.99, 3.99, 13.83], [0.0, 3.99, 13.83], [2.0, 3.99, 15.24], [-2.0, 3.99, 15.24], [-2.0, 5.99, 16.65], [-2.0, 2.0, 16.65], [0.0, 2.0, 18.06], [0.0, 5.99, 18.06], [-3.99, 3.99, 19.48], [0.0, 3.99, 19.48], [2.0, 3.99, 20.89], [-2.0, 3.99, 20.89], [-1.98, 5.99, 22.29], [-1.99, 1.99, 22.3], [0.01, 2.0, 23.7], [0.0, 5.97, 23.7], [3.89, 4.0, 25.08], [-0.04, 3.99, 25.16], [-1.98, 4.0, 26.57], [-4.0, 5.98, 6.54], [-0.0, 0.49, 8.27], [-3.99, 7.49, 8.26], [-2.0, 7.98, 9.59], [-5.99, 7.98, 9.58], [-1.97, 5.99, 11.01], [-2.02, 9.98, 11.01], [-3.99, 5.99, 12.42], [-3.99, 9.98, 12.42], [0.0, 0.0, 13.83], [-3.99, 7.98, 13.83], [-2.0, 7.98, 15.24], [-5.99, 7.98, 15.24], [2.0, 2.0, 16.65], [-5.99, 5.99, 16.65], [-3.99, 5.99, 18.06], [-3.99, 9.98, 18.06], [0.0, 0.0, 19.48], [-3.99, 7.98, 19.48], [-1.99, 7.98, 20.89], [-5.99, 7.98, 20.88], [1.99, 1.99, 22.28], [-5.98, 5.99, 22.27], [-3.99, 5.98, 23.69], [-3.98, 9.98, 23.69], [-3.85, 3.98, 25.11], [-3.95, 7.98, 25.05], [-5.99, 8.07, 26.48], [-1.91, 4.76, 49.32], [-1.81, 7.19, 49.46], [3.78, 4.04, 47.1], [-3.16, 7.87, 47.73], [0.07, 7.91, 47.94], [0.61, 4.28, 48.21], [-4.06, 9.81, 46.65], [-3.95, 5.97, 46.57], [-0.04, 2.22, 46.53], [0.08, 6.07, 46.35], [-2.0, 5.99, 45.14], [-1.94, 2.01, 45.05], [1.92, 2.0, 45.11], [-5.98, 5.99, 45.05], [-2.06, 4.01, 43.75], [2.12, 4.03, 43.7], [-2.01, 7.88, 43.6], [-5.97, 8.08, 43.56], [-7.96, 7.99, 42.23], [-3.97, 7.99, 42.22], [-3.98, 4.01, 42.23], [0.01, 4.0, 42.22], [-4.05, 10.0, 40.89], [-3.87, 6.02, 40.85], [-0.02, 1.89, 40.74], [0.02, 6.09, 40.7], [-1.97, 5.99, 39.37], [-1.98, 2.01, 39.36], [2.01, 2.01, 39.37], [-5.97, 6.0, 39.36], [-2.06, 4.01, 38.03], [2.12, 4.03, 37.99], [-2.01, 7.88, 37.89], [-5.97, 8.08, 37.84], [-7.96, 7.99, 36.51], [-3.97, 7.99, 36.5], [-3.98, 4.01, 36.51], [0.01, 4.0, 36.5], [-4.05, 10.0, 35.17], [-3.87, 6.02, 35.13], [-0.02, 1.89, 35.03], [0.02, 6.09, 34.98], [-1.97, 5.99, 33.65], [-1.98, 2.01, 33.64], [2.01, 2.01, 33.65], [-5.97, 6.0, 33.64], [-2.06, 4.01, 32.32], [2.12, 4.03, 32.27], [-2.0, 7.88, 32.17], [-5.98, 8.08, 32.13], [-7.96, 8.0, 30.8], [-3.98, 7.99, 30.8], [-3.97, 3.99, 30.79], [0.01, 4.0, 30.79], [-4.07, 9.99, 29.47], [-3.86, 6.03, 29.42], [-0.02, 1.89, 29.31], [0.03, 6.08, 29.27], [-1.97, 5.91, 27.95], [-1.98, 2.04, 27.9], [1.99, 2.12, 27.95], [-1.99, 9.94, 27.99], [1.99, 4.05, 26.54], [-1.96, 7.85, 26.5]], "largest_force_eV_per_A": 0.073}, "notes_on_the_results": {"known_limit": "Our DFT code often warns that a k-mesh, which is shifted off Γ, lacks the crystal's symmetry. For 107 bulk crystals with that warning, the HSE06 gaps were within 0.1 eV of VASP's. Its effect on the slabs is untested. ", "warnings": ["ZnSe's bare levels, and so the dipole, are those of its partly filled plane, and may be far from a real surface's. So may the line-up, where the crystals hardly bond.", "Cu₂ZnSnSe₄'s bare levels, and so the dipole, are those of its partly filled plane, and may be far from a real surface's. So may the line-up, where the crystals hardly bond.", "r²SCAN all but closes Cu₂ZnSnSe₄'s gap, so its edges are less sure.", "The joined cell has rearranged, moving an atom of Se in Cu₂ZnSnSe₄ by 4.0 Å, and another search could end elsewhere.", "The crystals have begun to react or mix, and the values include that. These atoms have lost at least half of their shortest bonds to their own crystal, and are bonded to the other: 1 Se of Cu₂ZnSnSe₄ (from Zn to Zn)."]}, "run_times": ["structure search with the learned potential PET-MAD and D3 (120 atoms): 212 s on 16 vCPUs (Intel Xeon).", "r²SCAN+rVV10 potentials and edges of a bulk crystal in our DFT code, 2 runs (2 to 8 atoms): 5 to 9 s each on 16 vCPUs (AMD EPYC, Intel Xeon).", "HSE06 band edges of a bulk crystal in our DFT code, 2 runs (2 to 8 atoms): 6 to 23 s each on 16 vCPUs (AMD EPYC, Intel Xeon).", "r²SCAN+rVV10 relaxation of a slab in our DFT code, 7 runs (56 to 120 atoms): 35 to 499 s each on 16 vCPUs (AMD EPYC, Intel Xeon).", "r²SCAN+rVV10 single point of a slab in our DFT code, 7 runs (56 to 120 atoms): 30 to 219 s each on 16 vCPUs (AMD EPYC)."]}